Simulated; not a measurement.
{"material": "P-6m2 WC(10-10) on Pnma SrHfO₃(010)", "family": "metals on semiconductors and insulators", "design": {"substrate": "SrHfO3", "film": "WC", "fit": 1}, "method": "One abrupt interface between two stoichiometric slabs in vacuum, at 0 K, with the film strained to the substrate. Indices are on the axes of each space group's standard setting. Each crystal was relaxed beforehand in r²SCAN+rVV10 in VASP. The learned potential PET-MAD ranked its faces and endings, and with D3 chose the arrangement, and but for magnetic metals and some other magnets set the film's thinning and inner displacements and each slab's far face, which DFT holds as they are. r²SCAN+rVV10 in our DFT code (PAW, 480 eV, dipole correction) relaxed up to 6 Å on each side of the interface, and the same atoms of each slab alone, for up to three pairs of endings. The values are those of the pair with the highest work of separation less the cost of its two cuts, which is the potential's less what the bare slabs gain in DFT. Band edges are those of the unstrained bulk crystals in HSE06, plus any spin–orbit shift from r²SCAN in VASP, lined up by the atoms' potentials in each slab's middle, and followed to the interface along any field there.", "check_against_measurements": {"summary": "The barriers were compared with published measurements on 249 pairs, whatever face was measured and with a pair's two barriers related by its measured gap, and were 0.45 eV off for electrons and 0.53 for holes (root mean square), with the largest misses on wide gaps. Their differences between two substrates under one metal beat predicting none, though for electrons only narrowly without the gaps of over 5 eV, but those between two metals on one substrate didn't: they were 0.44 eV off against 0.38, though 70% of those measured at 0.2 eV or more had the right sign. The works were compared with those of 62 pairs, mostly from liquid drops on ceramics or glass and then raised by 28% (the median by which the solid metals' calculated surface energies exceed their liquids' measured surface tensions), and were 0.76 J/m² too high on average, most of all on nitrides, SiC and diamond, and their differences were worse than predicting none (1.04 against 0.54 J/m²). The dipole is unchecked. Where two metals' barriers were calculated to differ by 0.65 eV or more, the measured difference was typically a third of that, so a ranking of metals is the calculation's, and may not hold in real contacts. The 25 electron barriers that were calculated at 0.6 eV or less, with 1.5 eV or more for holes, were 0.5 eV too low on average. About a fifth of the library was added after this comparison: most of its magnets, ordered alloys and semimetals, every crystal of over 24 atoms, and those with Pr, Nd or a noble gas. Eleven electron barriers with those metals, seven of them Cr's, were then 0.77 eV off, or 0.43 without Cr on BN, which was 2.2 eV too low. Three more were stopped unfinished.", "properties": {"electron barrier": {"bar": "missed, with an error in a change of substrate of 0.63 eV, against a bar of 0.40 and 1.31 for predicting no change", "least_change_taken_as_resolved": "0.65 eV"}, "hole barrier": {"bar": "missed, with an error in a change of substrate of 0.80 eV, against a bar of 0.40 and 1.71 for predicting no change", "least_change_taken_as_resolved": "0.8 eV"}}, "failed": {"a barrier's change between two metals on one substrate": "an error of 0.44 eV, against a bar of 0.40 and 0.38 for predicting no change", "work of separation": "an error in a change of 1.04 J/m², against a bar of 0.45 and 0.54 for predicting no change"}}, "known_limit": "Against measurements of liquid metals on crystals with a gap, this method's works of separation did worse than predicting no change. They are those of ideal, clean faces, and can be many times the measured ones, above all on diamond, SiC and nitrides.", "warnings": ["Nothing tests how far the two crystals would react in time, or whether this interface could be grown. Other faces, endings or oxygen contents can give very different values."], "substrate": {"formula": "SrHfO3", "space_group": "Pnma", "lattice_lengths_A": [5.779, 8.146, 5.761], "face": "(010)", "cells_in_the_ending": 1, "outer_planes_before_relaxing": "Hf₂O₂, O₂ at 0.6 Å, Sr₂O₂ at 2.3 Å", "on_the_relaxed_bare_face": "each element's outermost atom lies at a depth of 0.0 Å for O, 0.3 Å for Hf and 2.1 Å for Sr", "hse06_gap_eV": 5.74, "r2scan_rvv10_gap_without_spin_orbit_coupling_eV": 4.77, "spin_orbit_coupling_included": true, "bare_ionisation_energy_eV": 6.8, "bare_electron_affinity_eV": 1.06}, "film": {"formula": "WC", "space_group": "P-6m2", "lattice_lengths_A": [2.905, 2.905, 2.833], "face": "(10-10)", "cells_in_the_ending": 1, "outer_planes_before_relaxing": "C, W at 0.8 Å, C at 2.5 Å", "on_the_relaxed_bare_face": "each element's outermost atom lies at a depth of 0.0 Å for C and 0.6 Å for W", "note": "The lattice lengths are the unstrained crystal's, and the bare levels the strained film's.", "bare_work_function_eV": 5.43}, "fit": "4 cells of WC(10-10) on 1 of SrHfO₃(010), with [0001] along [001], in 33.3 Å² and 90 atoms; the film is strained by +1.7% and −0.5% in the plane and −0.3% along its normal", "values": {"electron_barrier_eV": 3.03, "hole_barrier_eV": 2.71, "work_of_separation_J_per_m2": 1.48, "shortest_distance_across_A": 2.26, "interface_dipole_eV": 1.34}, "standard_errors": {}, "definitions": {"electron_barrier_eV": "The substrate's conduction edge less the Fermi level.", "hole_barrier_eV": "The Fermi level less the substrate's valence edge.", "work_of_separation_J_per_m2": "The energy to part the interface into two relaxed slabs, with the film still strained.", "shortest_distance_across_A": "The shortest distance between an atom of the substrate and one of the film.", "interface_dipole_eV": "How far joining raises the film's levels against the substrate's, from where a common vacuum level puts them."}, "search": ["the learned potential PET-MAD, with D3's dispersion, relaxed 32 placings of 2 pairs of endings, and has a work of separation of 1.29 J/m² for this one", "SrHfO₃ ends, before relaxing and in one cell of its face, in Hf₂O₂, O₂ at 0.6 Å, Sr₂O₂ at 2.3 Å", "WC ends, before relaxing and in one cell of its face, in C, W at 0.8 Å, C at 2.5 Å"], "other_endings": ["in the same DFT with SrHfO₃ ending in Sr₂O₂, Hf₂O₂ at 1.9 Å, O₂ at 2.3 Å, which ranks 0.75 J/m² behind: electron barrier 3.89 eV, hole barrier 1.85 eV, dipole +2.02 eV and work of separation 0.73 J/m², with a bare ionisation energy of 5.27 eV for SrHfO₃ and W–O nearest across (its joined cell's furthest atom, of C, moved 0.22 Å)"], "bonding": "shortest distance across 2.26 Å (C–Hf, the film's atom first); contacts within 1.17 times their covalent radii and 0.7 Å of both atoms' shortest: C–Hf 6.0 per nm² at 2.26 Å, W–O 6.0 per nm² at 2.30–2.37 Å", "structure": {"cell_A": [[5.761, 0.0, 0.0], [0.0, 5.779, 0.0], [0.0, 0.0, 44.8]], "symbols": "Sr Sr O O O O Hf Hf O O Sr Sr O O O O Hf Hf O O Sr Sr O O O O Hf Hf O O Sr Sr O O O O Hf Hf O O Sr Sr O O O O Hf Hf O O W C W C W C W C W C W C W C W C W C W C W C W C W C W C W C W C W C W C W C W C", "substrate_atoms": 50, "positions_from_the_learned_potential_A": [[3.0, 0.22, 6.93], [5.65, 3.11, 6.94], [3.24, 2.73, 6.79], [5.4, 5.62, 6.79], [1.18, 1.71, 8.55], [1.71, 4.6, 8.55], [0.01, 0.02, 8.79], [2.87, 2.91, 8.79], [4.58, 4.08, 9.08], [4.07, 1.19, 9.07], [2.9, 5.63, 10.89], [5.74, 2.74, 10.89], [2.5, 2.99, 10.87], [0.39, 0.1, 10.87], [4.14, 1.26, 12.61], [4.5, 4.15, 12.61], [2.88, 2.89, 12.9], [0.0, 0.0, 12.9], [1.62, 4.52, 13.19], [1.26, 1.63, 13.19], [2.85, 0.14, 14.94], [0.03, 3.03, 14.94], [3.27, 2.81, 14.94], [5.37, 5.7, 14.94], [1.26, 1.63, 16.68], [1.62, 4.52, 16.68], [0.0, 0.0, 16.97], [2.88, 2.89, 16.97], [4.5, 4.15, 17.27], [4.14, 1.26, 17.27], [2.91, 5.64, 19.01], [5.73, 2.75, 19.01], [2.49, 2.97, 19.01], [0.39, 0.08, 19.01], [4.14, 1.27, 20.66], [4.5, 4.16, 20.81], [2.87, 2.86, 21.06], [0.0, 0.0, 21.06], [1.62, 4.51, 21.37], [1.24, 1.65, 21.25], [2.87, 0.07, 23.15], [0.0, 2.9, 23.12], [3.27, 2.63, 23.07], [5.36, 0.22, 23.07], [1.42, 1.46, 24.78], [1.43, 4.35, 24.64], [0.01, 5.76, 25.07], [2.84, 2.94, 25.07], [4.31, 4.34, 24.94], [4.3, 1.45, 25.6], [4.31, 1.45, 38.01], [5.75, 0.01, 37.29], [4.31, 0.01, 35.59], [5.75, 1.45, 34.73], [4.31, 1.45, 33.07], [5.75, 0.01, 32.23], [4.31, 0.01, 30.54], [5.76, 1.45, 29.74], [4.32, 1.45, 27.74], [0.04, 5.74, 27.37], [4.31, 4.34, 38.01], [5.75, 2.9, 37.29], [4.31, 2.9, 35.59], [5.75, 4.34, 34.73], [4.31, 4.34, 33.07], [5.75, 2.9, 32.23], [4.31, 2.88, 30.54], [5.73, 4.34, 29.77], [4.32, 4.34, 28.05], [0.02, 2.92, 27.52], [1.43, 1.45, 38.01], [2.87, 0.01, 37.29], [1.43, 0.01, 35.59], [2.86, 1.45, 34.73], [1.43, 1.45, 33.07], [2.87, 0.01, 32.23], [1.43, 0.01, 30.56], [2.87, 1.45, 29.74], [1.43, 1.45, 28.06], [2.85, 5.75, 27.52], [1.43, 4.34, 38.01], [2.87, 2.9, 37.29], [1.43, 2.9, 35.59], [2.86, 4.34, 34.73], [1.43, 4.34, 33.07], [2.87, 2.9, 32.23], [1.43, 2.89, 30.56], [2.89, 4.33, 29.77], [1.44, 4.34, 28.05], [2.82, 2.94, 27.37]], "relaxed_positions_A": [[3.0, 0.22, 6.93], [5.65, 3.11, 6.94], [3.24, 2.73, 6.79], [5.4, 5.62, 6.79], [1.18, 1.71, 8.55], [1.71, 4.6, 8.55], [0.01, 0.02, 8.79], [2.87, 2.91, 8.79], [4.58, 4.08, 9.08], [4.07, 1.19, 9.07], [2.9, 5.63, 10.89], [5.74, 2.74, 10.89], [2.5, 2.99, 10.87], [0.39, 0.1, 10.87], [4.14, 1.26, 12.61], [4.5, 4.15, 12.61], [2.88, 2.89, 12.9], [0.0, 0.0, 12.9], [1.62, 4.52, 13.19], [1.26, 1.63, 13.19], [2.85, 0.14, 14.94], [0.03, 3.03, 14.94], [3.27, 2.81, 14.94], [5.37, 5.7, 14.94], [1.26, 1.63, 16.68], [1.62, 4.52, 16.68], [0.0, 0.0, 16.97], [2.88, 2.89, 16.97], [4.5, 4.15, 17.27], [4.14, 1.26, 17.27], [2.91, 5.64, 19.01], [5.73, 2.75, 19.01], [2.49, 2.97, 19.01], [0.39, 0.08, 19.01], [4.16, 1.28, 20.71], [4.49, 4.16, 20.74], [2.89, 2.88, 21.04], [-0.01, -0.01, 21.04], [1.59, 4.48, 21.36], [1.29, 1.6, 21.35], [2.82, 0.11, 23.1], [0.05, 2.97, 23.09], [3.36, 2.81, 23.08], [5.28, -0.01, 23.07], [1.41, 1.5, 24.69], [1.46, 4.39, 24.66], [0.01, 5.82, 25.06], [2.86, 2.94, 25.06], [4.33, 4.35, 25.47], [4.3, 1.45, 25.52], [4.31, 1.46, 37.93], [5.75, 0.02, 37.21], [4.31, 0.02, 35.51], [5.75, 1.46, 34.66], [4.31, 1.46, 32.99], [5.75, 0.02, 32.15], [4.32, 0.02, 30.47], [5.74, 1.46, 29.66], [4.31, 1.46, 27.82], [0.07, 5.79, 27.33], [4.31, 4.35, 37.93], [5.75, 2.91, 37.21], [4.31, 2.91, 35.51], [5.75, 4.35, 34.66], [4.31, 4.35, 32.99], [5.75, 2.91, 32.15], [4.31, 2.91, 30.47], [5.74, 4.36, 29.66], [4.31, 4.35, 27.84], [0.02, 2.91, 27.42], [1.43, 1.46, 37.93], [2.87, 0.02, 37.21], [1.43, 0.02, 35.51], [2.87, 1.46, 34.66], [1.43, 1.46, 32.99], [2.87, 0.02, 32.15], [1.43, 0.02, 30.49], [2.89, 1.46, 29.65], [1.43, 1.46, 28.01], [2.84, 5.79, 27.42], [1.43, 4.35, 37.93], [2.87, 2.91, 37.21], [1.43, 2.91, 35.51], [2.87, 4.35, 34.66], [1.43, 4.35, 32.99], [2.87, 2.91, 32.15], [1.43, 2.91, 30.49], [2.89, 4.35, 29.66], [1.43, 4.35, 28.01], [2.79, 2.91, 27.32]], "largest_force_eV_per_A": 0.056}, "run_times": ["structure search with the learned potential PET-MAD and D3 (90 atoms): 260 s on 16 vCPUs (AMD EPYC).", "r²SCAN+rVV10 potentials and edges of a bulk crystal in our DFT code (20 atoms): 13 s on 16 vCPUs (AMD EPYC).", "HSE06 band edges of a bulk crystal in our DFT code (20 atoms): 32 s on 60 vCPUs (AMD EPYC).", "r²SCAN+rVV10 relaxation of a slab in our DFT code, 5 runs (40 to 90 atoms): 80 to 906 s each on 16 vCPUs (AMD EPYC).", "r²SCAN+rVV10 single point of a slab in our DFT code, 5 runs (40 to 90 atoms): 27 to 201 s each on 16 vCPUs (AMD EPYC)."]}